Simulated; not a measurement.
{"property": "how strain changes a point defect's energies", "host": "polar Hf0.5Zr0.5O2 with its cations ordered", "formula": "HfZrO4", "defect": "a vacancy of Hf paired with a vacancy of O", "symbol": "v_Hf–v_O", "method": "Plane-wave PAW DFT, in a supercell of 144 sites with one k-point away from Γ, Gaussian smearing of 0.01 eV and no symmetry, at 0 K and without vibrations, dispersion or spin–orbit coupling. Each charge starts from its own lowest site, structure and spin, which a search of many sites, rebonded shapes and random moves had found in r²SCAN and HSE06, without strain and with an older build. HSE06 relaxed the atoms to 0.005 eV/Å without strain, and to 0.01 at each strain of the series. DD-r²SCAN and r²SCAN each moved the atoms again, without strain. Each method has its own lattice and elastic constants, and its cutoff's middle is 510 eV in HSE06, 570 eV in DD-r²SCAN and 570 eV in r²SCAN. DD-r²SCAN is a dielectric-dependent global hybrid on r²SCAN, whose 20.5% of exact exchange is the inverse of r²SCAN's optical permittivity. Each relaxed cell was searched for lower electronic states, with an open shell's net spin held. A strained one starts from the unstrained structure and magnetic order, so another form may come lower under strain. Dipoles come from the stress less the perfect supercell's, averaged over the defect's own symmetry. Charged formation energies have Kumagai and Oba's correction, with r²SCAN's static permittivity and its slope in the strain. Their dipoles take the band edge's own slope, in place of the program's estimated offset.", "known_error": "Against measurements, and as a share of their mean size, HSE06 missed the volumes of 12 dopants in Si, Ge, GaAs and diamond by 20% on average, the pressure shifts of 16 levels in Si, Ge, GaAs and InP by 19%, and the traceless dipoles of 6 defects in Si and diamond by 26%, with every clear sign right. Most of those levels' shifts are largely the band's own. No other host was checked, and so no oxide or nitride.", "definitions": "Strain and stress are positive in tension. The conventional cell's a lies along x and its b in the plane of x and y, and tensors are listed as xx, yy, zz, yz, xz and xy. The elastic dipole is minus the formation energy's slope in the strain, with the atoms' chemical potentials fixed. The relaxation volume is that energy's slope in the pressure, where 1 Å³ is 6.24 meV/GPa. It's the crystal's change of volume at a fixed number of sites. An atom's listed neighbours are only its nearest, and may leave out bonds that are over about a tenth longer. So these volumes and the series leave out the new site that a vacancy's atom may take elsewhere, which its formation volume and enthalpy would include. A charged defect's values depend on where its electrons go, and have the Fermi level tied to the valence band's top unless they name the conduction band. Where a strain splits either edge, dipoles and slopes take its mean, while the series takes the highest valence state and the lowest conduction one. Under biaxial strain the crystal is a film on the named plane with a free face, and under uniaxial stress a bar along the named direction with free sides, both by linear elasticity. The values hold only for the printed form and its copies under the host's symmetry. Any form on an unlike site or along an unlike bond wasn't strained, though it can lie close in energy and have slopes of the other sign.", "notes": ["By the search it can also take the charge -6, -4, 0, +1 and +2, at which it wasn't strained.", "All the methods share a supercell and k-point that needn't have the host's symmetry. Where an unpaired electron has nearly equal orbitals to choose from, that can pick one or turn the dipole.", "At some strains the program doubted the state or energy of the charge -3 (lost_charge_order)."], "host_crystal": {"space_group": "Pc", "a_b_c_Å": {"HSE06": [5.256, 5.046, 5.072], "DD-r²SCAN": [5.242, 5.034, 5.059], "r²SCAN": [5.265, 5.051, 5.078]}, "β_in_HSE06_degrees": 90.2, "volume_per_atom_Å3": {"HSE06": 11.21, "DD-r²SCAN": 11.13, "r²SCAN": 11.25}, "bulk_modulus_GPa": {"HSE06": 215, "DD-r²SCAN": 227, "r²SCAN": 214}, "elastic_constants_in_HSE06_GPa": {"C11": 370, "C12": 141, "C13": 105, "C22": 415, "C23": 132, "C25": 3, "C33": 406, "C35": 3, "C44": 95, "C46": -2, "C55": 88, "C66": 130}, "band_gap_eV": {"HSE06": 5.63, "DD-r²SCAN": 6.36, "r²SCAN": 4.47}, "gap_under_pressure_meV_per_GPa": {"HSE06": 10.9, "DD-r²SCAN": 13.5, "r²SCAN": 13.0}, "dipole_to_add_per_unit_charge_for_the_conduction_band_in_HSE06_eV": [-0.3, 3.6, 4.3, 0.0, 0.6, 0.0]}, "states": [{"charge": -2, "net_spin_μB": 0, "structure_in_HSE06": {"point_group_within_0.1_Å": "1", "in_words": "A site of Hf, which in the perfect crystal has 7 neighbours at a mean 2.15 Å, is empty, with 6 O at 2.23 to 2.49 Å from its middle. A site of O, which in the perfect crystal has 3 neighbours at a mean 2.11 Å, is empty, with 1 Zr at 2.33 Å and 1 Hf at 2.34 Å from its middle. The host's other largest moves are O by 0.43 Å and O by 0.35 Å.", "nearest_atoms_Å": ["O -1.13 2.87 -0.88", "O 2.14 0.32 -0.52", "O -1.07 -1.88 1.67", "Hf -2.36 1.90 0.48", "Zr 0.21 1.92 -2.33", "O 1.76 -2.31 1.74", "O 1.69 -2.38 -1.01", "O -1.25 -1.95 -1.04", "O 0.97 0.15 2.59"]}, "elastic_dipole_eV": {"HSE06": [2.1, 7.5, 15.0, 0.3, -1.1, -1.7], "DD-r²SCAN": [2.4, 7.5, 15.4, 0.5, -1.3, -2.0], "r²SCAN": [2.1, 6.8, 14.6, 0.2, -1.3, -1.9]}, "relaxation_volume_Å3": {"HSE06": 6.0, "DD-r²SCAN": 6.0, "r²SCAN": 5.9}, "relaxation_volume_with_the_Fermi_level_at_the_conduction_band_Å3": {"HSE06": 2.5, "DD-r²SCAN": 1.7, "r²SCAN": 1.7}, "slopes_of_the_formation_energy": {"meV_per_%_of_biaxial_strain": {"(0 0 1)": {"HSE06": -9, "DD-r²SCAN": -6, "r²SCAN": -1}}, "meV_per_%_of_strain_under_uniaxial_stress": {"[1 0 0]": {"HSE06": 25, "DD-r²SCAN": 26, "r²SCAN": 25}}}}, {"charge": -3, "net_spin_μB": 1, "structure_in_HSE06": {"point_group_within_0.04_Å": "1", "in_words": "A site of Hf, which in the perfect crystal has 7 neighbours at a mean 2.15 Å, is empty, with 6 O at 2.26 to 2.50 Å from its middle. A site of O, which in the perfect crystal has 3 neighbours at a mean 2.11 Å, is empty, with 1 Zr at 2.19 Å and 1 Hf at 2.22 Å from its middle. The host's other largest moves are O by 0.44 Å. The largest moments, in μB, are 0.41 on Zr and 0.24 on Hf.", "nearest_atoms_Å": ["Zr 0.13 1.85 -2.22", "Hf -2.25 1.89 0.39", "O 2.18 0.31 -0.53", "O -1.08 -1.88 1.66", "O 1.75 -2.31 1.72", "O 1.68 -2.39 -1.02", "O -1.27 -1.98 -1.04", "O 0.96 0.13 2.60"]}, "elastic_dipole_eV": {"HSE06": [2.0, 13.2, 15.2, -0.2, -0.1, -1.5], "DD-r²SCAN": [2.5, 13.4, 15.5, 0.2, -0.1, -1.6], "r²SCAN": [2.0, 12.2, 14.9, -0.1, -0.2, -1.6]}, "relaxation_volume_Å3": {"HSE06": 7.2, "DD-r²SCAN": 7.3, "r²SCAN": 7.1}, "relaxation_volume_with_the_Fermi_level_at_the_conduction_band_Å3": {"HSE06": 2.0, "DD-r²SCAN": 0.8, "r²SCAN": 0.8}, "slopes_of_the_formation_energy": {"meV_per_%_of_biaxial_strain": {"(0 0 1)": {"HSE06": -64, "DD-r²SCAN": -66, "r²SCAN": -52}}, "meV_per_%_of_strain_under_uniaxial_stress": {"[1 0 0]": {"HSE06": 43, "DD-r²SCAN": 42, "r²SCAN": 43}}}}], "levels": [{"transition": "(-2/-3)", "above_the_valence_band_eV": {"HSE06": 5.01, "DD-r²SCAN": 5.33, "r²SCAN": 4.13}, "growth_of_its_distance_from_the_valence_band_meV_per_GPa": {"HSE06": 7, "DD-r²SCAN": 8, "r²SCAN": 8}, "growth_of_its_distance_from_the_conduction_band_meV_per_GPa": {"HSE06": 4, "DD-r²SCAN": 6, "r²SCAN": 5}}], "agreement_of_the_methods": "Each of the defect's volumes and slopes has 3 methods. Of the 10 that aren't close to zero, they agree on every sign, and their range is a median 13% of the largest size. They agree on the order of the charges' volumes.", "series_in_HSE06": {"hydrostatic_pressure": {"volume_change_%": [-1.5, 0.0, 1.5], "pressure_GPa": [3.38, 0.0, -3.06], "band_gap_eV": [5.668, 5.627, 5.598], "charge_-2": {"change_in_formation_energy_meV": [114, 0, -123], "mean_distance_from_an_empty_site_of_Hf_to_its_neighbours_Å": [2.353, 2.377, 2.402], "mean_distance_from_an_empty_site_of_O_to_its_neighbours_Å": [2.322, 2.338, 2.356]}, "charge_-3": {"change_in_formation_energy_meV": [134, 0, -144], "mean_distance_from_an_empty_site_of_Hf_to_its_neighbours_Å": [2.364, 2.387, 2.412], "mean_distance_from_an_empty_site_of_O_to_its_neighbours_Å": [2.185, 2.203, 2.22]}, "(-2/-3)_above_the_valence_band_eV": [5.028, 5.007, 4.986]}, "biaxial_strain_on_(0 0 1)": {"strain_%": [-2.0, -1.0, 0.0, 1.0, 2.0], "stress_GPa": [-10.21, -4.89, 0.0, 4.36, 8.01], "volume_change_per_unit_strain": 1.42, "band_gap_eV": [5.648, 5.638, 5.627, 5.625, 5.643], "rise_of_the_valence_top_beyond_its_mean_slope_meV": [0, -1, 0, -4, -19], "charge_-2": {"change_in_formation_energy_meV": [-114, -19, 0, -30, -90], "mean_distance_from_an_empty_site_of_Hf_to_its_neighbours_Å": [2.341, 2.358, 2.377, 2.398, 2.419], "mean_distance_from_an_empty_site_of_O_to_its_neighbours_Å": [2.304, 2.322, 2.338, 2.354, 2.37]}, "charge_-3": {"change_in_formation_energy_meV": [-8, 34, 0, -82, -183], "mean_distance_from_an_empty_site_of_Hf_to_its_neighbours_Å": [2.352, 2.368, 2.387, 2.407, 2.429], "mean_distance_from_an_empty_site_of_O_to_its_neighbours_Å": [2.171, 2.187, 2.203, 2.217, 2.228]}, "(-2/-3)_above_the_valence_band_eV": [5.113, 5.061, 5.007, 4.956, 4.915]}, "uniaxial_stress_along_[1 0 0]": {"strain_%": [-1.0, 0.0, 1.0], "stress_GPa": [-3.24, 0.0, 2.98], "volume_change_per_unit_strain": 0.55, "band_gap_eV": [5.607, 5.627, 5.648], "charge_-2": {"change_in_formation_energy_meV": [-36, 0, 16], "mean_distance_from_an_empty_site_of_Hf_to_its_neighbours_Å": [2.366, 2.377, 2.388], "mean_distance_from_an_empty_site_of_O_to_its_neighbours_Å": [2.325, 2.338, 2.35]}, "charge_-3": {"change_in_formation_energy_meV": [-55, 0, 35], "mean_distance_from_an_empty_site_of_Hf_to_its_neighbours_Å": [2.377, 2.387, 2.398], "mean_distance_from_an_empty_site_of_O_to_its_neighbours_Å": [2.19, 2.203, 2.213]}, "(-2/-3)_above_the_valence_band_eV": [4.989, 5.007, 5.026]}}, "run_times": ["HSE06 relaxation and search for lower states of the perfect supercell, in the DFT code (144 atoms): 38 s on one H100.", "HSE06 relaxation and search for lower states, in the DFT code, 2 runs (142 atoms): 40 to 44 s each on one H200.", "HSE06 relaxations and searches for lower states under strain of the perfect supercell, in the DFT code, 2 runs (144 atoms): 71 to 140 s each on one H200.", "HSE06 relaxations and searches for lower states under strain of the perfect supercell, in the DFT code (144 atoms): 72 s on one H100.", "HSE06 relaxations and searches for lower states under strain, in the DFT code, 2 runs (142 atoms): 231 to 254 s each on one H200.", "DD-r²SCAN relaxation and search for lower states of the perfect supercell, in the DFT code (144 atoms): 51 s on one H100.", "DD-r²SCAN relaxation and search for lower states, in the DFT code (142 atoms): 55 s on one H200.", "DD-r²SCAN relaxation and search for lower states, in the DFT code (142 atoms): 51 s on one H100.", "r²SCAN relaxation and search for lower states of the perfect supercell, in the DFT code (144 atoms): 185 s on 8 vCPUs (AMD EPYC).", "r²SCAN relaxation and search for lower states, in the DFT code, 2 runs (142 atoms): 191 to 262 s each on 8 vCPUs (AMD EPYC)."]}